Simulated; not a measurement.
{"formula": "MnTi3S6", "space_group": "P-31c", "property": "orbital make-up of the electronic states", "method": {"name": "r²SCAN, with Löwdin's projections of the states", "program": "our DFT code", "known_error": "In our tests on 61 crystals, our DFT code and VASP agreed within 0.05 eV on a centre and 1 point on a share nine times in ten, but another choice of orbitals often changes a share by 10 to 60% of itself, and typically moves a centre by 0.1 eV, or by 0.3 for an early metal's d and 0.7 for a metal's p."}, "notes": ["Our DFT code projects the states on free atoms' orbitals, made orthogonal by Löwdin's method, and our own script averages over energy, so counts and shares are approximate.", "A shell's centre is the mean energy of the middle 80% of its filled states, over all its element's atoms, and its marks are the means around their 10% and 90% points. Its count includes its share of the bonds, so a formally empty shell has one too.", "Energies are from the Fermi level, and states are counted down to −12 eV, or −17 for Ti 3d and S 3p. A shell may have gaps between its marks, so its centre is a mean and needn't be a level. Weight in a distant band can pull a mark far out, and the centre too.", "Densities of states are of both spins, and are converged to about 5%, except beside narrow peaks and in dips. Those at the Fermi level are averaged over about 0.1 eV, so beside a steep edge they take in its tail.", "The rest of the states lies in shells that aren't named, such as most elements' outer s, or in no orbital, as between the atoms. Most metals' empty p shells aren't projected on, so their neighbours' counts and shares take in part of that weight.", "The remaining notes are on the crystal's structure and ground state.", "Without a U, r²SCAN can turn an insulating sulfide or selenide with moments into a metal, as r²SCAN did GaV₄S₈ in our tests, though most such metals had no gap in HSE06 either.", "r²SCAN can give a metal moments that are too large, or that the real one lacks, and can choose the wrong order."], "values": {"filled_shells": {"Mn 3d": {"electrons_per_atom": 5.3, "centre_eV": -3.44, "lower_mark_eV": -5.2, "upper_mark_eV": -1.3}, "Ti 3d": {"electrons_per_atom": 2.7, "centre_eV": -3.34, "lower_mark_eV": null, "upper_mark_eV": -0.3}, "S 3p": {"electrons_per_atom": 4.7, "centre_eV": -3.94, "lower_mark_eV": -5.8, "upper_mark_eV": -2.0}}, "states_at_the_fermi_level_per_eV_per_atom": 0.44, "mean_states_per_eV_per_atom_in_ranges_from_the_fermi_level": {"−1.5 to 0 eV": 0.27, "−0.3 to 0 eV": 0.36, "0 to 0.3 eV": 0.46, "0 to 1.5 eV": 0.81}, "shares_at_the_fermi_level_percent": {"Ti 3d": 81, "S 3p": 11, "Mn 3d": 4, "the rest": 4}, "states_at_the_fermi_level_per_eV_per_atom_of_its_element": {"Mn 3d": 0.19, "Ti 3d": 1.19, "S 3p": 0.08}}, "structure": {"cell": {"a": 5.952, "c": 11.935}, "sites": [["Mn", "2c", "1/3", "2/3", 0.25], ["Ti", "2b", 0, 0, 0], ["Ti", "4f", "1/3", "2/3", 0.5048], ["S", "12i", 0.0026, 0.3335, 0.1203]], "relaxed_in": "r²SCAN", "starting_structure": "a guess, made by putting other elements into another crystal's structure, and relaxing or resizing it with learned potentials"}, "ground_state": {"method": "r²SCAN", "program": "our DFT code", "energy_above_hull_meV_per_atom": 0, "magnetic_order": "ferrimagnetic"}, "notes_on_the_results": {"notes": ["Part of Ti 3d lies far down, among the s bands, which pull its lower mark down to −8.3 eV, so that isn't given as a value.", "Within 1.5 eV of the Fermi level the density of states, per eV and atom and averaged over about 0.1 eV, is highest (1.19) at +1.30 eV. Within 1.5 eV of the Fermi level it is lowest (0.17) at −0.55 eV."]}, "run_times": {"this_property": ["Our DFT code, r²SCAN single point with density of states (20 atoms, 147 k-points, 1,014-point k-mesh for the density of states, spin-polarised): 63 s on 16 vCPUs (AMD EPYC)."]}}